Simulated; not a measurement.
{"material": "Fm-3m HfO₂(110) on F-43m AlSb(110)", "family": "junctions of semiconductors and insulators", "design": {"substrate": "AlSb", "film": "HfO2 Fm-3m", "fit": 1}, "method": "One abrupt interface between two stoichiometric slabs in vacuum, at 0 K, with the film strained to the substrate. Indices are on the axes of each space group's standard setting. Each crystal was relaxed beforehand in r²SCAN+rVV10 in VASP. The learned potential PET-MAD ranked its faces and endings, and with D3 chose the arrangement, and but for magnetic metals and some other magnets set the film's thinning and inner displacements and each slab's far face, which DFT holds as they are. r²SCAN+rVV10 in our DFT code (PAW, 480 eV, dipole correction) relaxed up to 6 Å on each side of the interface, and the same atoms of each slab alone, for up to three pairs of endings. The values are those of the pair with the highest work of separation less the cost of its two cuts, which is the potential's less what the bare slabs gain in DFT. Band edges are those of the unstrained bulk crystals in HSE06, plus any spin–orbit shift from r²SCAN in VASP, lined up by the atoms' potentials in each slab's middle, and followed to the interface along any field there.", "check_against_measurements": {"summary": "The valence offsets were compared with published measurements on 103 pairs, whatever face was measured, and the conduction offsets on 40, many of them derived from measured gaps. They were 0.91 and 0.93 eV off (root mean square). Half of the valence offsets were within 0.38 eV, but 19 missed by over 1 eV, and the worst by 3.9 eV. Sorted afterwards, those with a face that is said to be made neutral by a partly filled plane, or with a warning of a field, did no better than predicting no change, and those with a gap of over 6 eV were about 1.2 eV off. The work and the dipole are unchecked. About a fifth of the library was added after this comparison: most of its magnets, ordered alloys and semimetals, every crystal of over 24 atoms, and those with Pr, Nd or a noble gas.", "properties": {"valence offset": {"bar": "missed, with a mean error in a change of 0.92 eV, against a bar of 0.35 and 1.76 for predicting no change", "least_change_taken_as_resolved": "0.95 eV"}, "conduction offset": {"bar": "missed, with a mean error in a change of 0.70 eV, against a bar of 0.35 and 1.42 for predicting no change", "least_change_taken_as_resolved": "0.95 eV"}}}, "known_limit": "Our DFT code often warns that a k-mesh, which is shifted off Γ, lacks the crystal's symmetry. For 107 bulk crystals with that warning, the HSE06 gaps were within 0.1 eV of VASP's. Its effect on the slabs is untested.", "warnings": ["Nothing tests how far the two crystals would react in time, or whether this interface could be grown. Other faces, endings or oxygen contents can give very different values."], "caution": "Some of these results are doubtful; see the notes after them.", "substrate": {"formula": "AlSb", "space_group": "F-43m", "lattice_lengths_A": [6.165, 6.165, 6.165], "face": "(110)", "cells_in_the_ending": 1, "outer_planes_before_relaxing": "AlSb, AlSb at 2.2 Å", "on_the_relaxed_bare_face": "each element's outermost atom lies at a depth of 0.0 Å for Sb and 0.8 Å for Al", "hse06_gap_eV": 1.55, "r2scan_rvv10_gap_without_spin_orbit_coupling_eV": 1.45, "spin_orbit_coupling_included": true, "bare_ionisation_energy_eV": 5.07, "bare_electron_affinity_eV": 3.51}, "film": {"formula": "HfO2", "space_group": "Fm-3m", "lattice_lengths_A": [5.038, 5.038, 5.038], "face": "(110)", "cells_in_the_ending": 1, "outer_planes_before_relaxing": "HfO₂, HfO₂ at 1.8 Å", "on_the_relaxed_bare_face": "each element's outermost atom lies at a depth of 0.0 Å for O and 0.3 Å for Hf", "note": "The lattice lengths are the unstrained crystal's, and the bare levels the strained film's.", "hse06_gap_eV": 5.43, "r2scan_rvv10_gap_without_spin_orbit_coupling_eV": 4.29, "spin_orbit_coupling_included": true, "bare_ionisation_energy_eV": 6.61, "bare_electron_affinity_eV": 1.18}, "fit": "3 cells of HfO₂(110) on 2 of AlSb(110), with [1-1-2] along [001], in 53.8 Å² and 143 atoms; the film is strained by −0.1% and −0.1% in the plane and +0.2% along its normal", "values": {"valence_offset_eV": -4.1, "conduction_offset_eV": -0.22, "work_of_separation_J_per_m2": 1.32, "shortest_distance_across_A": 1.76, "interface_dipole_eV": -2.56, "alignment": "staggered (type II), with the lower conduction edge in HfO₂ and the higher valence edge in AlSb"}, "standard_errors": {}, "definitions": {"valence_offset_eV": "The film's valence edge less the substrate's.", "conduction_offset_eV": "The film's conduction edge less the substrate's.", "work_of_separation_J_per_m2": "The energy to part the interface into two relaxed slabs, with the film still strained.", "shortest_distance_across_A": "The shortest distance between an atom of the substrate and one of the film.", "interface_dipole_eV": "How far joining raises the film's levels against the substrate's, from where a common vacuum level puts them."}, "search": ["the learned potential PET-MAD, with D3's dispersion, relaxed 32 placings, and has a work of separation of 1.46 J/m² for this one", "AlSb ends, before relaxing and in one cell of its face, in AlSb, AlSb at 2.2 Å", "HfO₂ ends, before relaxing and in one cell of its face, in HfO₂, HfO₂ at 1.8 Å"], "other_endings": [], "bonding": "shortest distance across 1.76 Å (O–Al, the film's atom first); contacts within 1.17 times their covalent radii and 0.7 Å of both atoms' shortest: O–Al 3.7 per nm² at 1.76–1.81 Å, Hf–Sb 3.7 per nm² at 2.90–3.10 Å", "structure": {"cell_A": [[0.0, 6.165, 0.0], [-8.719, 0.0, 0.0], [0.0, 0.0, 56.0]], "symbols": "Al Sb Al Sb Al Sb Al Sb Al Sb Al Sb Al Sb Al Sb Al Sb Al Sb Al Sb Al Sb Al Sb Al Sb Al Sb Al Sb Al Sb Al Sb Al Sb Al Sb Al Sb Al Sb Hf O O Hf O O Hf O O Hf O O Hf O O Hf O O Hf O O Hf O O Hf O O Hf O O Hf O O Hf O O Hf O O Hf O O Hf O O Hf O O Hf O O Hf O O Hf O O Hf O O Hf O O Hf O O Hf O O Hf O O Hf O O Hf O O Hf O O Hf O O Hf O O Hf O O Hf O O Hf O O Hf O O", "substrate_atoms": 44, "positions_from_the_learned_potential_A": [[-4.37, 0.49, 7.38], [-2.18, 1.73, 6.57], [-2.18, 3.06, 8.9], [-4.36, 4.61, 9.04], [-4.36, 0.02, 11.2], [-2.18, 1.57, 11.15], [-2.18, 3.08, 13.35], [-4.36, 4.62, 13.35], [-4.36, 0.0, 15.53], [-2.18, 1.54, 15.53], [-2.18, 3.08, 17.71], [-4.36, 4.62, 17.71], [-4.36, 0.0, 19.89], [-2.18, 1.54, 19.89], [-2.18, 3.08, 22.07], [-4.36, 4.62, 22.07], [-4.35, 0.01, 24.26], [-2.18, 1.58, 24.28], [-2.16, 3.06, 26.56], [-4.35, 4.59, 26.37], [-4.41, 0.09, 28.44], [-2.15, 1.59, 28.71], [-0.01, 0.49, 7.38], [-6.54, 1.73, 6.57], [-6.54, 3.06, 8.9], [-8.72, 4.61, 9.04], [-0.0, 0.02, 11.2], [-6.54, 1.57, 11.15], [-6.54, 3.08, 13.35], [-8.72, 4.62, 13.35], [0.0, 0.0, 15.53], [-6.54, 1.54, 15.53], [-6.54, 3.08, 17.71], [0.0, 4.62, 17.71], [-8.72, 0.0, 19.89], [-6.54, 1.54, 19.89], [-6.54, 3.08, 22.07], [-8.72, 4.62, 22.07], [-0.02, 0.01, 24.25], [-6.54, 1.54, 24.24], [-6.56, 3.12, 26.42], [-0.01, 4.64, 26.39], [-0.0, 0.1, 28.53], [-6.52, 1.64, 28.57], [-3.37, 5.92, 49.1], [-1.18, 5.94, 49.36], [-8.38, 1.92, 49.43], [-0.44, 0.82, 47.79], [-1.24, 2.78, 47.57], [-8.48, 4.86, 47.51], [-0.21, 4.24, 45.55], [-0.79, 0.32, 45.74], [-8.06, 2.38, 45.59], [-0.22, 1.14, 43.87], [-6.76, 1.14, 43.87], [-2.4, 1.13, 43.87], [-0.22, 4.22, 42.08], [-0.95, 0.11, 42.08], [-8.21, 2.16, 42.08], [-0.22, 1.14, 40.3], [-6.76, 1.14, 40.3], [-8.21, 5.24, 40.3], [-0.22, 4.22, 38.51], [-0.95, 0.11, 38.51], [-8.21, 2.16, 38.51], [-0.22, 1.14, 36.73], [-6.76, 1.14, 36.73], [-8.21, 5.24, 36.73], [-0.31, 4.29, 34.99], [-1.01, 0.1, 34.95], [-8.1, 2.05, 34.93], [-0.07, 1.25, 33.21], [-6.54, 1.13, 33.01], [-8.33, 5.38, 33.03], [-0.14, 4.12, 31.47], [-0.15, 5.25, 29.92], [-8.22, 2.16, 31.43], [-6.28, 1.81, 49.1], [-4.08, 1.83, 49.36], [-2.57, 3.98, 49.43], [-3.34, 2.88, 47.79], [-4.14, 4.83, 47.57], [-2.67, 0.75, 47.51], [-3.11, 0.13, 45.55], [-3.7, 2.37, 45.74], [-2.25, 4.44, 45.59], [-3.13, 3.19, 43.87], [-0.95, 3.19, 43.87], [-5.31, 3.19, 43.87], [-3.13, 0.11, 42.08], [-3.85, 2.16, 42.08], [-2.4, 4.22, 42.08], [-3.13, 3.19, 40.3], [-0.95, 3.19, 40.3], [-2.4, 1.13, 40.3], [-3.13, 0.11, 38.51], [-3.85, 2.16, 38.51], [-2.4, 4.22, 38.51], [-3.13, 3.19, 36.73], [-0.95, 3.19, 36.73], [-2.4, 1.13, 36.73], [-3.17, 0.04, 34.99], [-3.76, 2.03, 34.82], [-2.55, 4.21, 34.84], [-3.03, 3.0, 32.98], [-0.88, 3.19, 33.34], [-2.06, 1.12, 32.75], [-3.16, 0.03, 31.26], [-4.09, 1.95, 31.47], [-2.22, 4.37, 31.6], [-0.47, 3.87, 49.1], [-6.99, 3.89, 49.36], [-5.47, 6.03, 49.43], [-6.25, 4.93, 47.79], [-7.05, 0.72, 47.57], [-5.58, 2.8, 47.51], [-6.02, 2.19, 45.55], [-6.61, 4.43, 45.74], [-5.15, 0.33, 45.59], [-6.03, 5.25, 43.87], [-3.85, 5.25, 43.87], [-8.21, 5.24, 43.87], [-6.03, 2.16, 42.08], [-6.76, 4.22, 42.08], [-5.31, 0.11, 42.08], [-6.03, 5.25, 40.3], [-3.85, 5.25, 40.3], [-5.31, 3.19, 40.3], [-6.03, 2.16, 38.51], [-6.76, 4.22, 38.51], [-5.31, 0.11, 38.51], [-6.03, 5.25, 36.73], [-3.85, 5.25, 36.73], [-5.31, 3.19, 36.73], [-5.95, 2.14, 34.97], [-6.87, 4.21, 34.89], [-5.36, 0.08, 35.01], [-6.08, 5.2, 33.24], [-4.08, 5.66, 32.99], [-5.17, 3.32, 33.28], [-6.07, 2.41, 31.45], [-6.68, 4.29, 31.48], [-4.48, 5.51, 30.03]], "relaxed_positions_A": [[-4.37, 0.49, 7.38], [-2.18, 1.73, 6.57], [-2.18, 3.06, 8.9], [-4.36, 4.61, 9.04], [-4.36, 0.02, 11.2], [-2.18, 1.57, 11.15], [-2.18, 3.08, 13.35], [-4.36, 4.62, 13.35], [-4.36, 0.0, 15.53], [-2.18, 1.54, 15.53], [-2.18, 3.08, 17.71], [-4.36, 4.62, 17.71], [-4.36, 0.0, 19.89], [-2.18, 1.54, 19.89], [-2.18, 3.08, 22.07], [-4.36, 4.62, 22.07], [-4.39, 0.04, 24.21], [-2.17, 1.53, 24.24], [-2.18, 3.1, 26.38], [-4.36, 4.61, 26.33], [-4.35, 0.06, 28.39], [-2.24, 1.84, 28.69], [-0.01, 0.49, 7.38], [-6.54, 1.73, 6.57], [-6.54, 3.06, 8.9], [-8.72, 4.61, 9.04], [-0.0, 0.02, 11.2], [-6.54, 1.57, 11.15], [-6.54, 3.08, 13.35], [-8.72, 4.62, 13.35], [0.0, 0.0, 15.53], [-6.54, 1.54, 15.53], [-6.54, 3.08, 17.71], [0.0, 4.62, 17.71], [-8.72, 0.0, 19.89], [-6.54, 1.54, 19.89], [-6.54, 3.08, 22.07], [-8.72, 4.62, 22.07], [-0.0, -0.02, 24.29], [-6.58, 1.56, 24.26], [-6.58, 3.13, 26.43], [-0.04, 4.68, 26.54], [-0.2, 0.2, 28.67], [-6.54, 1.52, 28.56], [-3.29, 5.84, 48.97], [-1.09, 5.86, 49.23], [-8.29, 1.84, 49.3], [-0.35, 0.74, 47.66], [-1.15, 2.69, 47.44], [-8.4, 4.78, 47.38], [-0.12, 4.16, 45.42], [-0.71, 0.23, 45.61], [-7.97, 2.3, 45.47], [-0.13, 1.05, 43.74], [-6.67, 1.05, 43.74], [-2.31, 1.05, 43.74], [-0.13, 4.13, 41.96], [-0.86, 0.02, 41.96], [-8.13, 2.08, 41.96], [-0.13, 1.05, 40.17], [-6.67, 1.05, 40.17], [-8.13, 5.16, 40.17], [-0.13, 4.13, 38.39], [-0.86, 0.02, 38.39], [-8.13, 2.08, 38.39], [-0.13, 1.05, 36.6], [-6.67, 1.05, 36.6], [-8.13, 5.16, 36.6], [-0.23, 4.21, 34.84], [-0.95, -0.02, 34.88], [-8.02, 1.91, 34.8], [0.01, 1.15, 33.06], [-6.47, 1.04, 32.87], [-8.28, 5.27, 32.98], [-0.15, 4.04, 31.41], [-0.64, 5.63, 30.27], [-8.16, 2.11, 31.33], [-6.19, 1.73, 48.97], [-4.0, 1.75, 49.23], [-2.48, 3.89, 49.3], [-3.26, 2.79, 47.66], [-4.06, 4.75, 47.44], [-2.58, 0.67, 47.38], [-3.03, 0.05, 45.42], [-3.61, 2.29, 45.61], [-2.16, 4.35, 45.47], [-3.04, 3.11, 43.74], [-0.86, 3.11, 43.74], [-5.22, 3.11, 43.74], [-3.04, 0.02, 41.96], [-3.76, 2.08, 41.96], [-2.31, 4.13, 41.96], [-3.04, 3.11, 40.17], [-0.86, 3.11, 40.17], [-2.31, 1.05, 40.17], [-3.04, 0.02, 38.39], [-3.76, 2.08, 38.39], [-2.31, 4.13, 38.39], [-3.04, 3.11, 36.6], [-0.86, 3.11, 36.6], [-2.31, 1.05, 36.6], [-3.09, -0.07, 34.73], [-3.73, 1.93, 34.74], [-2.47, 4.09, 34.73], [-3.02, 2.83, 32.87], [-0.79, 3.07, 33.21], [-2.02, 0.97, 32.77], [-2.88, -0.08, 31.04], [-4.05, 1.78, 31.4], [-2.23, 4.18, 31.58], [-0.38, 3.78, 48.97], [-6.9, 3.8, 49.23], [-5.39, 5.95, 49.3], [-6.16, 4.85, 47.66], [-6.96, 0.64, 47.44], [-5.49, 2.72, 47.38], [-5.93, 2.1, 45.42], [-6.52, 4.34, 45.61], [-5.07, 0.24, 45.47], [-5.95, 5.16, 43.74], [-3.76, 5.16, 43.74], [-8.13, 5.16, 43.74], [-5.95, 2.08, 41.96], [-6.67, 4.13, 41.96], [-5.22, 0.02, 41.96], [-5.95, 5.16, 40.17], [-3.76, 5.16, 40.17], [-5.22, 3.11, 40.17], [-5.95, 2.08, 38.39], [-6.67, 4.13, 38.39], [-5.22, 0.02, 38.39], [-5.95, 5.16, 36.6], [-3.76, 5.16, 36.6], [-5.22, 3.11, 36.6], [-5.88, 2.05, 34.82], [-6.79, 4.1, 34.76], [-5.31, -0.03, 34.89], [-5.97, 5.13, 33.09], [-4.0, 5.59, 32.86], [-5.1, 3.24, 33.15], [-6.02, 2.34, 31.29], [-6.68, 4.24, 31.33], [-4.26, 5.37, 29.93]], "largest_force_eV_per_A": 0.041}, "notes_on_the_results": {"warnings": ["The joined cell has rearranged, moving an atom of O in HfO₂ by 1.8 Å, and another search could end elsewhere.", "The crystals have begun to react or mix, and the values include that. These atoms have lost at least half of their shortest bonds to their own crystal, and are bonded to the other: 1 O of HfO₂ (from Hf to Al)."]}, "run_times": ["structure search with the learned potential PET-MAD and D3 (143 atoms): 474 s on 16 vCPUs (AMD EPYC).", "r²SCAN+rVV10 potentials and edges of a bulk crystal in our DFT code, 2 runs (2 to 3 atoms): 7 to 8 s each on 16 vCPUs (AMD EPYC, Intel Xeon).", "HSE06 band edges of a bulk crystal in our DFT code, 2 runs (2 to 3 atoms): 8 to 15 s each on 16 vCPUs (AMD EPYC, Intel Xeon).", "r²SCAN+rVV10 relaxation of a slab in our DFT code, 3 runs (44 to 143 atoms): 35 to 937 s each on 16 vCPUs (AMD EPYC).", "r²SCAN+rVV10 single point of a slab in our DFT code, 3 runs (44 to 143 atoms): 39 to 258 s each on 16 vCPUs (AMD EPYC)."]}